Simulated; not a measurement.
{"material": "amorphous Si₅₀Mg₄₀Ti₁₀ oxynitride with 22% N", "family": "silicate, aluminate and oxynitride glasses", "design": {"Al": 0, "Mg": 40, "Sr": 0, "La": 0, "Y": 0, "Sc": 0, "Ta": 0, "Ti": 10, "nitrogen": 22}, "nominal_atomic_percent": {"Si": 20.48, "Mg": 16.38, "Ti": 4.1, "O": 46.05, "N": 12.99}, "method": "One small cell of this glass, which a learned potential quenched from the melt. r²SCAN in the DFT code relaxed the atoms without spin, in a cell whose volume the potential had set, and HSE06 was run on the result. A gap lies between a cell's highest filled and lowest empty levels at Γ, so tail and defect states count. The formation energy is from the elements' crystals and O₂ and N₂ molecules, with no correction. The quench is many orders of magnitude faster than any real melt's, and the glass has no hydrogen or pores, so a deposited film may be denser or lighter. This composition may crystallise, unmix or lose nitrogen when it is really melted.", "check_against_measurements": "None of these values has been checked against measurements.", "atoms_in_the_cell": {"Mg": 12, "N": 10, "O": 35, "Si": 15, "Ti": 4}, "shows_crystalline_order": false, "formation_energy_ev_per_atom": -2.499, "r2scan_gap_ev": 2.027, "hse06_gap_ev": 3.099, "relaxation": {"converged": true, "steps": 8, "energy_change_ev": -0.139, "largest_force_left_ev_per_angstrom": 0.021}, "structure_from_the_learned_potential": {"cubic_cell_side_angstrom": 9.779, "positions_angstrom": {"Mg": [[6.09, 4.036, 4.551], [7.536, 7.248, 4.082], [4.74, 6.168, 5.97], [4.539, 1.496, 3.322], [7.458, 1.0, 7.998], [5.853, 4.035, 8.369], [8.684, 3.304, 0.444], [8.348, 8.396, 0.512], [2.452, 8.093, 0.87], [2.116, 6.0, 3.211], [9.376, 3.946, 3.915], [4.406, 5.212, 1.539]], "N": [[1.488, 5.024, 9.248], [2.884, 9.224, 6.929], [7.856, 7.294, 6.2], [9.139, 4.934, 7.27], [9.693, 4.585, 1.869], [8.378, 2.492, 5.583], [7.785, 8.765, 8.416], [9.272, 0.317, 1.314], [5.249, 7.688, 7.249], [6.898, 0.111, 6.244]], "O": [[3.226, 1.953, 8.817], [5.791, 2.001, 8.389], [0.584, 7.334, 8.132], [0.947, 2.581, 0.606], [7.931, 5.184, 4.626], [1.338, 4.741, 4.582], [1.029, 7.056, 1.833], [3.065, 5.32, 7.005], [4.314, 4.912, 9.336], [1.634, 2.665, 6.703], [5.143, 1.828, 1.111], [4.471, 9.503, 9.225], [2.119, 0.776, 2.087], [0.191, 1.963, 3.353], [6.815, 3.905, 0.289], [1.635, 0.009, 9.487], [5.583, 7.015, 4.165], [6.38, 4.928, 6.652], [3.755, 7.027, 2.198], [8.21, 7.159, 2.239], [4.193, 4.551, 4.886], [0.713, 7.896, 5.674], [0.252, 0.487, 7.212], [2.818, 2.362, 4.105], [1.722, 0.069, 4.548], [4.498, 9.386, 3.264], [3.177, 7.242, 8.933], [8.895, 6.261, 0.009], [7.905, 0.354, 3.792], [5.993, 2.064, 4.467], [2.641, 4.467, 1.913], [3.076, 7.53, 4.624], [7.679, 2.355, 2.074], [5.559, 3.972, 2.573], [8.678, 2.422, 8.506]], "Si": [[0.12, 5.838, 8.52], [4.361, 7.846, 3.517], [6.264, 3.028, 1.501], [2.129, 8.611, 5.493], [3.022, 5.571, 8.609], [1.718, 1.325, 3.587], [9.392, 6.239, 1.612], [6.761, 8.397, 7.03], [4.642, 1.368, 9.316], [3.999, 8.429, 8.016], [0.999, 0.936, 0.87], [8.673, 1.134, 2.623], [7.875, 5.578, 6.263], [1.37, 4.165, 1.001], [7.253, 1.239, 5.101]], "Ti": [[9.357, 8.483, 7.127], [9.468, 2.929, 6.967], [2.623, 3.94, 5.502], [1.981, 0.942, 7.76]]}}, "structure_relaxed_by_dft": {"cubic_cell_side_angstrom": 9.779, "positions_angstrom": {"Mg": [[6.06, 4.092, 4.529], [7.55, 7.228, 4.074], [4.711, 6.197, 5.963], [4.55, 1.499, 3.336], [7.456, 1.006, 7.979], [5.842, 4.03, 8.344], [8.7, 3.281, 0.437], [8.343, 8.411, 0.477], [2.443, 8.083, 0.878], [2.144, 6.018, 3.24], [9.356, 3.929, 3.936], [4.392, 5.227, 1.539]], "N": [[1.481, 5.036, 9.263], [2.869, 9.202, 6.961], [7.839, 7.301, 6.171], [9.096, 4.946, 7.287], [9.68, 4.584, 1.868], [8.4, 2.472, 5.614], [7.821, 8.767, 8.365], [9.257, 0.329, 1.319], [5.246, 7.682, 7.253], [6.84, 0.127, 6.238]], "O": [[3.218, 1.936, 8.818], [5.791, 1.995, 8.403], [0.591, 7.33, 8.126], [0.972, 2.576, 0.626], [7.927, 5.171, 4.624], [1.326, 4.738, 4.591], [1.04, 7.042, 1.845], [3.083, 5.31, 7.011], [4.307, 4.914, 9.348], [1.648, 2.646, 6.686], [5.143, 1.842, 1.125], [4.485, 9.494, 9.248], [2.111, 0.747, 2.11], [0.202, 1.962, 3.369], [6.842, 3.878, 0.248], [1.617, 9.762, 9.509], [5.595, 7.007, 4.168], [6.346, 4.933, 6.613], [3.758, 7.039, 2.218], [8.219, 7.169, 2.233], [4.14, 4.601, 4.836], [0.695, 7.85, 5.612], [0.278, 0.431, 7.177], [2.839, 2.367, 4.089], [1.754, 0.089, 4.589], [4.562, 9.39, 3.245], [3.174, 7.239, 8.95], [8.9, 6.283, 0.016], [7.878, 0.37, 3.797], [5.995, 2.123, 4.471], [2.64, 4.481, 1.93], [3.112, 7.551, 4.646], [7.693, 2.379, 2.086], [5.593, 4.022, 2.538], [8.746, 2.368, 8.511]], "Si": [[0.108, 5.841, 8.52], [4.386, 7.86, 3.524], [6.274, 3.038, 1.483], [2.104, 8.585, 5.505], [3.018, 5.561, 8.606], [1.722, 1.32, 3.605], [9.399, 6.245, 1.611], [6.754, 8.399, 7.01], [4.632, 1.368, 9.316], [4.013, 8.42, 8.043], [1.0, 0.927, 0.888], [8.672, 1.137, 2.642], [7.849, 5.58, 6.259], [1.369, 4.172, 1.022], [7.226, 1.252, 5.112]], "Ti": [[9.346, 8.439, 7.111], [9.472, 2.959, 6.976], [2.617, 3.924, 5.481], [1.953, 0.913, 7.739]]}}, "run_times": ["a learned potential's quench at 7 K/ps in LAMMPS, 4 melts to a run, 4 runs (400 to 401 atoms): 3,763 to 5,014 s each on 4 vCPUs (AMD EPYC).", "a learned potential's quench of 6 small cells in LAMMPS (78 atoms): 270 s on 4 vCPUs (AMD EPYC).", "r²SCAN relaxation, 6 runs (76 to 78 atoms): 24 to 84 s each on 16 vCPUs (AMD EPYC, Intel Xeon).", "r²SCAN single point, 6 runs (76 to 78 atoms): 5 to 20 s each on 16 vCPUs (AMD EPYC, Intel Xeon).", "HSE06 single point, 6 runs (76 to 78 atoms): 23 to 41 s each on 16 vCPUs (AMD EPYC, Intel Xeon)."]}